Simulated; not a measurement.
{"series": "Paramagnetic Mn as an interstitial, at the charge +2, with S = 5/2", "what_changes": "the host or the site, and with them perhaps the atom that holds the spin", "about": "These values are gathered from the members' own records, and the series may have further members that aren't given here. A pair of members is compared in the methods that have both. The methods disagree on it if two put it in opposite orders, each by more than any stated margin, and it's otherwise too close to tell if one is within that margin. Signs are counted likewise. A percentage is null where the mean size is within the margin. Agreement between methods doesn't show that they're right.", "quantities": [{"quantity": "the isotropic hyperfine coupling of ⁵⁵Mn, in MHz", "methods_and_checks": ["These are calculated by DFT in VASP, in HSE06, a dielectric-dependent PBE0, r²SCAN and PBEsol, all at HSE06's static structure, with no spin–orbit coupling. Even in the hybrids, a small isotropic part can be off by tens of per cent or more for that reason, as each record's tests on radicals show. Each cell has one k-point. For the same spin density a coupling goes as 1/S. Against measured couplings, HSE06's median error in size was 7% for nuclei other than transition-metal guests' own, which passed our check, and 39% for those, which missed it: d³ and d⁵ ions were too small, and the d⁷ and d⁸ ions of Co, Ni and Cu too large."], "members": [{"member": "Mn_i(+2) in SiGe, ordered as zinc blende (the real alloy is random)", "HSE06": -92.3, "DD-PBE0": -77.8, "PBEsol": -69.2}, {"member": "Mn_i(+2) in germanium", "HSE06": -89.0, "DD-PBE0": -72.8, "PBEsol": -67.5}, {"member": "Mn_i(+2) in silicon", "HSE06": -92.4, "DD-PBE0": -78.5, "PBEsol": -68.0}]}, {"quantity": "the net spin in the space that is nearer to the guest than to any other atom, in electrons", "methods_and_checks": ["These are calculated by DFT in VASP, in HSE06, a dielectric-dependent PBE0, r²SCAN and PBEsol, all at HSE06's static structure, with no spin–orbit coupling. Even in the hybrids, a small isotropic part can be off by tens of per cent or more for that reason, as each record's tests on radicals show. Each cell has one k-point. For the same spin density a coupling goes as 1/S. Against measured couplings, HSE06's median error in size was 7% for nuclei other than transition-metal guests' own, which passed our check, and 39% for those, which missed it: d³ and d⁵ ions were too small, and the d⁷ and d⁸ ions of Co, Ni and Cu too large."], "members": [{"member": "Mn_i(+2) in SiGe, ordered as zinc blende (the real alloy is random)", "HSE06": 4.266, "DD-PBE0": 3.888, "r²SCAN": 3.983, "PBEsol": 3.436}, {"member": "Mn_i(+2) in germanium", "HSE06": 4.384, "DD-PBE0": 4.051, "r²SCAN": 4.184, "PBEsol": 3.812}, {"member": "Mn_i(+2) in silicon", "HSE06": 4.186, "DD-PBE0": 3.812, "r²SCAN": 3.866, "PBEsol": 3.255}], "agreement": {"margin": 0.02, "all methods": {"on_each_member's_sign": {"agree": 3, "disagree": 0}, "on_each_pair's_order": {"agree": 3, "disagree": 0}}, "DD-PBE0 against HSE06": {"on_each_member's_sign": {"agree": 3, "disagree": 0}, "on_each_pair's_order": {"agree": 3, "disagree": 0}, "mean_difference": -0.362, "mean_absolute_difference_as_percent_of_the_mean_size": 8.5, "mean_absolute_difference_in_changes_between_members_as_percent_of_their_mean_size": 22.7}, "r²SCAN against HSE06": {"on_each_member's_sign": {"agree": 3, "disagree": 0}, "on_each_pair's_order": {"agree": 3, "disagree": 0}, "mean_difference": -0.268, "mean_absolute_difference_as_percent_of_the_mean_size": 6.3, "mean_absolute_difference_in_changes_between_members_as_percent_of_their_mean_size": 60.6}, "PBEsol against HSE06": {"on_each_member's_sign": {"agree": 3, "disagree": 0}, "on_each_pair's_order": {"agree": 3, "disagree": 0}, "mean_difference": -0.778, "mean_absolute_difference_as_percent_of_the_mean_size": 18.2, "mean_absolute_difference_in_changes_between_members_as_percent_of_their_mean_size": 181.3}}}]}